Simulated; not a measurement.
{"subject": "Segregation of B to the Σ5 (001) twist boundary of W (bcc)", "series": ["Guests at the Σ5 (001) twist boundary of W (bcc), in which the guest changes", "B at the grain boundaries of W (bcc), in which the boundary changes", "B at the Σ5 (001) twist boundary of bcc metals, in which the host changes"], "method": "Plane-wave PAW r²SCAN, at a cutoff of 330 eV, with no spin–orbit coupling, zero-point energy or entropy. The periodic cell has 164 sites and one guest for every 1.00 nm² of the boundary, 10.0 Å from its images. Its size is fixed, and its second boundary, whose atoms are held, is 13.9 Å away. The learned potential PET-MAD proposed forms at the boundary from 90 starts. r²SCAN relaxed 7 of those forms, mostly the likeliest to be lowest. The perfect crystal, in a cell of 128 sites, was searched likewise. The starts had the guest both on sites and in holes, and an atom that it replaces goes to the perfect crystal. The boundary has more symmetry than the whole cell, so some of the forms that were relaxed may be near copies. Only the lowest of any that match is listed. A guest beside a vacancy wasn't tried, and a large one may lie lower there. Relaxations ran to 0.015 eV/Å, looser than the program's default, on 4 k-points with a Gaussian smearing of 0.25 eV. Each energy is a single point on 23 k-points, at a smearing of 0.15 eV, with a search for lower electronic states, extrapolated to no smearing. In those the program solves a few k-points and interpolates to the rest, which isn't its default, and the search's trials take a coarser mesh. The other cells' meshes are about as dense. The other methods are such single points on r²SCAN's lowest structures, scaled to their own volume of W: PBEsol (330 eV, lengths × 0.9952) and RPBE (330 eV, lengths × 1.0091). Neighbours are an element's atoms up to 1.25 times as far as its nearest. A segregation energy is a form's energy less that of the guest's lowest form in the perfect crystal, so a negative one means that the boundary binds it. Whether the guest would dissolve or precipitate isn't tested.", "known_errors": "In our tests on 14 cases in metals, twice the area moved the lowest segregation energy by 0.04 eV on average (6% of the mean size, and at most 0.20 eV), and the change in the work of separation by 0.05 eV on average (5% of the mean size, and at most 0.39 eV). Harder searches on other potentials found a form over 0.05 eV lower, in the bulk or at the boundary, in none of 40 random cases, and on the faces in 1 of 40.", "lab_check": "This sort missed its lab check, of segregation energies in metals. Differences between guests' enthalpies in one metal were off by 0.43 eV, or 139% of their measured size. The median of three of our higher-energy boundaries stood for a polycrystal. Ours is the lowest site's energy at 0 K, while a measurement is made hot, and averages over many sites.", "clean_boundary": {"method": "r²SCAN", "crystal": "bcc", "sigma": 5, "disorientation_deg": 36.87, "energy_J_m2": 3.017, "excess_volume_A": 0.27, "work_of_separation_J_m2": 5.6, "roomiest_hole_radius_A": 2.18, "roomiest_hole_radius_in_the_bulk_A": 1.77, "repeat_in_coincidence_cells": 1, "found_by": "A search of 3,122 trials on interatomic potentials, ranked by the learned PET-MAD, varied the grains' slide, the boundary's number of atoms and its repeat, at the crystal's composition. r²SCAN relaxed the lowest candidates, and this is the lowest of those that ended soundly, or the simplest that ties with it. Another form lies within 3% of its energy."}, "in_the_perfect_crystal": [{"form": "interstitial", "r²SCAN": {"nearest_site_of_the_clean_cell_A": 1.58, "guest_to_neighbours_A": {"W": [1.97, 1.97, 2.21, 2.21, 2.21, 2.21]}, "guest_Voronoi_volume_A3": 9.6, "largest_move_of_the_host_A": 0.38, "guest_Bader_charge_e": -1.28}}, {"form": "in place of W", "r²SCAN": {"site_without_the_guest": {"neighbours": "14 W at a mean 2.92 Å", "Voronoi_volume_A3": 15.9}, "guest_off_that_site_A": 0.76, "guest_to_neighbours_A": {"W": [2.35, 2.35, 2.36, 2.36, 2.44]}, "guest_Voronoi_volume_A3": 14.9, "largest_move_of_the_host_A": 0.03, "guest_Bader_charge_e": -0.77, "above_the_lowest_eV": 0.6}}], "at_the_boundary": [{"form": "interstitial, 0.2 Å from the plane", "r²SCAN": {"nearest_site_of_the_clean_cell_A": 2.04, "guest_to_neighbours_A": {"W": [2.23, 2.23, 2.26, 2.26, 2.28, 2.33, 2.33]}, "guest_Voronoi_volume_A3": 11.0, "largest_move_of_the_host_A": 0.41, "guest_Bader_charge_e": -1.2, "segregation_energy_eV": -4.51}}, {"form": "interstitial, 1.8 Å from the plane", "r²SCAN": {"nearest_site_of_the_clean_cell_A": 2.16, "guest_to_neighbours_A": {"W": [2.2, 2.2, 2.26, 2.26, 2.27, 2.34, 2.34]}, "guest_Voronoi_volume_A3": 10.8, "largest_move_of_the_host_A": 0.34, "guest_Bader_charge_e": -1.2, "segregation_energy_eV": -3.87}}, {"form": "interstitial, 0.8 Å from the plane", "r²SCAN": {"nearest_site_of_the_clean_cell_A": 1.73, "guest_to_neighbours_A": {"W": [2.2, 2.2, 2.26, 2.26, 2.27, 2.34, 2.34]}, "guest_Voronoi_volume_A3": 10.8, "largest_move_of_the_host_A": 0.56, "guest_Bader_charge_e": -1.2, "segregation_energy_eV": -3.83}}, {"form": "interstitial, 0.9 Å from the plane", "r²SCAN": {"nearest_site_of_the_clean_cell_A": 1.77, "guest_to_neighbours_A": {"W": [2.16, 2.2, 2.21, 2.21, 2.31, 2.44, 2.47]}, "guest_Voronoi_volume_A3": 11.0, "largest_move_of_the_host_A": 0.43, "guest_Bader_charge_e": -1.17, "segregation_energy_eV": -3.33}}, {"form": "interstitial, 1.5 Å from the plane", "r²SCAN": {"nearest_site_of_the_clean_cell_A": 2.0, "guest_to_neighbours_A": {"W": [2.13, 2.13, 2.13, 2.13, 2.23, 2.24]}, "guest_Voronoi_volume_A3": 10.5, "largest_move_of_the_host_A": 0.13, "guest_Bader_charge_e": -1.24, "segregation_energy_eV": -3.24}}], "lowest_form": {"segregation_energy_eV": {"r²SCAN": -4.51, "PBEsol": -4.32, "RPBE": -4.06}, "agreement": "The methods agree on the sign. In r²SCAN, PBEsol and RPBE the boundary binds the guest. They span 0.45 eV, or 10% of the largest."}, "cohesion": {"method": "The cell is parted at the weakest cut that was found for the clean boundary (others may be as weak) by 13 Å of vacuum, with a dipole correction, and relaxed. The change in the work of separation is the guest's energy on the faces less that in its lowest form at the boundary (Rice and Wang's measure), so a positive one strengthens it and a negative one embrittles it. This is ideal brittle parting, with no plasticity, and it matters only as far as the guest gathers there. r²SCAN relaxed 3 of the potential's forms on the faces.", "lab_check": "This sort passed its lab check, of the sign of a guest's effect on cohesion in metals. Most of those measurements are loose, and the size of the change is unchecked.", "with_the_guest_in_its_lowest_form_on_or_just_under_either_face": {"form": "added, 0.8 Å beyond the outermost plane of a face", "r²SCAN": {"guest_to_neighbours_A": {"W": [2.24, 2.24, 2.24, 2.24, 2.32]}, "largest_move_of_the_host_A": 0.1, "guest_Bader_charge_e": -1.07, "change_in_work_function_eV": 0.18, "segregation_energy_eV": -4.16}, "change_in_work_of_separation_eV_per_guest": {"r²SCAN": 0.36, "PBEsol": 0.43, "RPBE": 0.34}, "at_this_coverage": {"r²SCAN": {"J_m2": 0.06, "percent_of_the_clean_work": 1.0}}, "agreement": "The methods agree on the sign. In r²SCAN, PBEsol and RPBE it raises the work of separation of the boundary. They span 0.09 eV, or 21% of the largest."}, "with_the_guest_left_where_that_cut_finds_it": "the same form"}, "structure": {"about": "The lowest form at the boundary, relaxed in r²SCAN, in Å, from the guest outwards. The boundary is normal to z.", "cell": [[10.021, 0.0, 0.0], [0.0, 10.021, 0.0], [-1.016, -0.998, 26.527]], "atoms": "B 0.00 0.00 0.00; W 1.86 -1.12 0.51; W -1.86 1.12 0.51; W -0.37 -1.42 -1.71; W 0.38 1.42 -1.71; W 0.00 0.00 2.28; W 1.17 1.89 0.69; W -1.18 -1.89 0.69; W -1.53 0.49 -3.25; W 1.53 -0.49 -3.26; W -3.29 -0.66 -1.49; W 3.30 0.66 -1.49; W -0.58 3.75 -0.16; W 0.58 -3.75 -0.16; W 3.14 0.86 2.06; W -3.14 -0.86 2.06; W 1.05 -2.95 2.27; W -1.05 2.95 2.26; W -2.51 2.51 -1.73; W 2.51 -2.51 -1.73; W -1.04 -2.01 3.73; W 1.04 2.01 3.74; W -2.02 1.00 3.77; W 2.02 -1.00 3.77; W 4.51 -1.27 -0.19; W -4.51 1.27 -0.19; W -0.50 3.55 -3.19; W 0.50 -3.55 -3.19; W 2.51 2.50 -3.24; W -2.51 -2.51 -3.24; W 1.67 4.32 -1.49; W -1.66 -4.33 -1.49; W 3.75 3.07 0.68; W -3.75 -3.08 0.68; W -1.83 -4.16 2.03; W 1.83 4.16 2.03; W 3.99 -2.09 2.24; W -3.99 2.09 2.24; W -0.49 -1.51 -4.81; W 0.49 1.51 -4.81; W 0.00 0.00 5.34; W 3.47 -4.10 0.23; W -3.47 4.10 0.23; W 4.52 -1.46 -3.18; W -4.52 1.46 -3.18; W -3.51 -0.51 -4.76; W 3.51 0.51 -4.77; W -2.51 2.51 -4.81; W 2.51 -2.51 -4.81; W -4.59 -3.57 -1.70; W 4.59 3.57 -1.70; W 3.01 1.00 5.31; W -3.02 -1.00 5.31; W 1.00 -3.00 5.35; W -1.00 3.00 5.35; W 3.96 3.00 3.72; W -3.97 -3.00 3.73; W -5.01 0.00 3.76; W -3.01 4.03 3.75; W 3.01 -4.03 3.75; W 0.00 -5.01 3.78; W 3.49 -4.51 -3.22; W -3.49 4.51 -3.22; W -1.50 0.50 -6.37; W 1.51 -0.50 -6.38; W 1.50 4.50 -4.76; W -1.50 -4.50 -4.77; W 1.99 4.01 5.31; W -2.00 -4.01 5.31; W -4.02 2.01 5.34; W 4.02 -2.01 5.34; W -1.01 -2.00 6.89; W -2.01 1.00 6.90; W 2.01 -1.00 6.90; W 1.01 2.00 6.91; W -0.50 3.51 -6.36; W 0.50 -3.51 -6.38; W -2.50 -2.51 -6.39; W 2.51 2.50 -6.39; W -5.01 -5.01 2.25; W -4.52 -3.50 -4.80; W 4.52 3.50 -4.80; W 4.51 -1.50 -6.36; W -4.51 1.50 -6.37; W 0.51 1.50 -7.95; W -0.50 -1.51 -7.97; W 0.00 0.01 8.49; W 4.00 3.01 6.89; W -3.01 4.01 6.89; W 3.01 -4.01 6.89; W -4.00 -3.01 6.91; W -5.02 0.00 6.92; W -0.01 -5.01 6.92; W -3.50 4.51 -6.37; W 3.51 -4.51 -6.37; W -3.51 -0.50 -7.93; W 2.50 -2.51 -7.95; W -2.51 2.51 -7.95; W 3.51 0.51 -7.96; W -5.01 -5.01 5.34; W 3.00 1.00 8.48; W -0.97 3.01 8.49; W 1.00 -3.02 8.49; W -3.04 -1.01 8.48; W 1.51 4.51 -7.92; W -1.50 -4.50 -7.96; W 1.97 4.00 8.48; W -2.01 -4.01 8.48; W -4.01 2.00 8.49; W 4.04 -2.00 8.49; W -1.48 0.49 -9.51; W 1.51 -0.50 -9.52; W -4.51 -3.51 -7.95; W 4.52 3.50 -7.96; W -0.52 3.51 -9.51; W 0.50 -3.51 -9.56; W -2.50 -2.51 -9.57; W 2.51 2.51 -9.57; W -0.98 -1.96 10.00; W -2.01 1.00 9.99; W 1.97 -1.05 10.00; W 1.10 1.90 10.15; W 4.49 -1.50 -9.51; W -4.51 1.50 -9.56; W -5.01 -5.00 8.49; W -3.50 4.51 -9.52; W 3.53 -4.52 -9.51; W 3.00 -4.01 9.99; W -3.04 3.96 10.00; W 0.53 1.51 -11.09; W 4.04 3.06 10.00; W -0.11 -4.90 10.16; W -0.51 -1.56 -11.17; W -3.91 -3.12 10.15; W -5.12 0.11 10.15; W -3.51 -0.50 -11.02; W 2.48 -2.52 -11.09; W -2.53 2.49 -11.09; W 3.52 0.55 -11.17; W -0.29 -0.04 11.81; W -0.86 2.97 11.52; W -3.15 -0.96 11.52; W 1.51 4.51 -11.02; W -1.49 -4.46 -11.17; W 1.29 -2.96 11.82; W 1.86 4.05 11.52; W 4.15 -2.04 11.52; W -4.48 -3.50 -11.09; W 4.50 3.45 -11.17; W -3.72 2.05 11.82; W -1.42 0.57 -12.58; W 1.51 -0.50 -12.58; W 2.43 -0.22 12.45; W -1.44 -2.78 12.45; W -0.58 3.44 -12.58; W 3.57 2.23 12.45; W 4.43 -1.57 -12.58; W 2.11 2.89 -13.05; W -2.90 -2.13 -13.05; W 0.92 -3.91 -13.06; W -4.09 1.11 -13.06; W -2.58 -5.23 12.45; W -3.50 4.51 -12.58; W 3.59 -4.44 -12.58; W -5.30 -5.05 11.81"}, "run_times": ["relaxations with the learned potential PET-MAD, which propose the guest's sites, 4 runs (128 to 164 atoms): 77 to 392 s each on 16 vCPUs (AMD EPYC).", "r²SCAN relaxation, 19 runs (128 to 165 atoms): 105 to 2,841 s each on 8 vCPUs (AMD EPYC, AMD EPYC 9755, Intel Xeon, Intel Xeon 6975P-C).", "r²SCAN single point, with a search for lower electronic states, in the DFT code, 3 runs (128 to 129 atoms): 31 to 38 s each on one H200.", "PBEsol stresses of the perfect crystal, for its lattice, in the DFT code (1 atoms): 4 s on 16 vCPUs (AMD EPYC).", "PBEsol single point, with a search for lower electronic states, in the DFT code, 2 runs (128 to 129 atoms): 14 to 17 s each on one H200.", "RPBE stresses of the perfect crystal, for its lattice, in the DFT code (1 atoms): 5 s on 16 vCPUs (AMD EPYC).", "RPBE single point, with a search for lower electronic states, in the DFT code, 2 runs (128 to 129 atoms): 12 to 17 s each on one H200.", "r²SCAN single point, with a search for lower electronic states, in the DFT code (164 atoms): 1,216 s on 16 vCPUs (Intel Xeon 6975P-C).", "r²SCAN single point, with a search for lower electronic states, in the DFT code, 9 runs (164 to 165 atoms): 38 to 81 s each on one H100.", "PBEsol single point, with a search for lower electronic states, in the DFT code, 4 runs (164 to 165 atoms): 24 to 34 s each on one H100.", "RPBE single point, with a search for lower electronic states, in the DFT code, 4 runs (164 to 165 atoms): 27 to 40 s each on one H100."]}